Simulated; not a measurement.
{"property": "local vibrational modes of a defect", "host": "4H-SiC", "formula": "SiC", "defect": "P on a site of C paired with Sc on a site of Si", "symbol": "P_C–Sc_Si", "charge": "0", "space_group_of_the_host": "P6_3mc", "series": ["Local modes of P on a site of C paired with another defect, in 4H-SiC", "Local modes of P_C–Sc_Si in 4H-SiC, by charge", "Local modes of P_C–Sc_Si(0) across hosts"], "method": "Every value is calculated by DFT, and not measured, in the plane-wave PAW program VASP 6.6.1, and is in the meta-GGA r²SCAN unless it's under another method's name. The cell has 96 sites, on the lattice of r²SCAN in our DFT code, with one mean-value k-point, a cutoff of 500 eV and the PAW files C_GW_new, P_GW, Sc_sv_GW and Si. Each run began with a rough one in PBEsol. The form and spin that it starts from were the lowest at this charge in HSE06, in a search of many sites, shapes and spins in our DFT code, on an earlier build, in which this charge is stable for some Fermi levels. That leaves out states whose carrier spreads into the host's bands. Such a search misses a lower form in about 4% of cases. r²SCAN relaxed that start, and moved the light atom (P#1) by ±0.02 Å along three axes. The other force constants began as the perfect supercell's in r²SCAN, with guessed springs for new bonds. Those that a local mode needs were then calculated, by further moves along it, until at least 95% of it lay along calculated moves. That analysis is by our own code. To compare methods, the screened hybrid HSE06 and the GGAs PBEsol and RPBE were each set to relax the defect in that cell, and to move one light atom there along its stiffest axis. All keep that one lattice. Each method's own would change its values. There is no dispersion term, spin–orbit coupling, temperature or zero-point expansion of the lattice.", "lab_check": "For modes of heavier atoms, r²SCAN passed a check against 45 measured lines in semiconductors, with none in an oxide. It found no mode for one. Its harmonic values of the rest were 2.0% off on average and 9% at worst, and its changes between defects in one host were 8% off, with the right sign in 269 of the 270 that were over 3%. HSE06 was about 2% off, and PBEsol and RPBE 3 to 4% too low. Over both H and heavier atoms, 45 isotope shifts were 4.6% off. Most of the measured lines were read in abstracts, reviews and tables, and no mode in a gap of the host's bands was among them.", "known_error": "In 95 defects in oxides, nitrides and other crystals with wide gaps, a cell of about twice this size changed local modes by 0.5% on average and 2.6% at most, but for one that relaxed otherwise. A 2×2×2 k-mesh changed those of about 120 defects by 0.2% on average and 3% at most. Harder PAW files at 950 eV changed 115 defects' modes by 0.5% on average and 7% at most. Moving every atom changed three defects' by at most 0.2%. A mode near a band's edge can count as local in one cell and not in another, and one can be missed if it's weakly localised, above all in a gap, or if it lies mostly on a displaced neighbour. Under 1,000 cm⁻¹ HSE06's values, which come from its forces, are now and then rough. ", "definitions": "A local mode here lies outside the perfect crystal's phonon bands (over 1% above their top, or in a gap and 2.5% clear of them), and has at least 30% of its kinetic energy on the light atoms and their neighbours. The defect's other atoms may have modes of their own, which are given apart, and only where they were calculated and lie over 2% above the bands. The point group is that of the atoms within about 3 Å of the defect, to 0.05 Å. Modes that it makes degenerate are given as one, at their mean, since the cell's shape and its k-points can split them, and can lower the point group too. Wavenumbers are harmonic unless they're called anharmonic, and are for each element's commonest isotope. Whether a mode shows in infrared absorption or Raman scattering isn't calculated. A light atom's force constants and own wavenumbers are with every other atom held, along its three principal axes, and aren't lines of a spectrum. Its quartiles are those of the wavenumbers among which its kinetic energy along that axis is shared once all atoms move. Inside the host's bands these are rough, since they rest mostly on the perfect crystal's force constants, and are no sharp lines. A small v is a vacancy.", "structure_in_r²SCAN": {"shape": "One P lies on a 4-fold site of C, with 3 Si at 2.14 Å and 1 Sc at 2.43 Å. One Sc lies 0.67 Å from a 4-fold site of Si, with 4 C at 2.08 to 2.37 Å, 1 P at 2.43 Å and 3 Si at 2.67 Å. Those two atoms are 2.43 Å apart.", "point_group": "C3v", "atoms_Å": {"P#1": "0.000 0.000 0.000", "Si#2": "-0.001 1.976 0.813", "Si#3": "1.713 -0.989 0.809", "Si#4": "-1.714 -0.989 0.808", "Sc#5": "-0.003 -0.002 -2.427"}, "largest_force_left_eV/Å": 0.005}, "electrons_in_r²SCAN": {"net_spin_μB": 0, "least_gap_within_one_spin_at_the_k_point_eV": 2.67, "energies_of_other_net_spins_above_it_unrelaxed_eV": {"2 μB": 2.67}}, "top_of_the_host's_phonon_bands_in_r²SCAN": "956 cm⁻¹, from the force constants of a perfect cell of 160 sites. Those lack the long-range field of the longest longitudinal optical waves, which may lie higher, or in a gap. Without that field a gap among the optical bands can also close, and a mode in it then isn't listed.", "local_modes": "In r²SCAN none was found about P#1, whose motion is shared among the host's own modes, or only weakly localised.", "light_atoms_in_r²SCAN": [{"atom": "P#1", "neighbours_Å": {"Si#3": 2.137, "Si#2": 2.137, "Si#4": 2.138, "Sc#5": 2.427}, "principal_axes": [{"axis": "-0.25 -0.97 -0.02", "force_constant_eV/Å²": 24.5, "own_wavenumber_cm⁻¹": 464, "quartiles_cm⁻¹": [250, 420, 620]}, {"axis": "-0.97 0.25 -0.04", "force_constant_eV/Å²": 24.3, "own_wavenumber_cm⁻¹": 462, "quartiles_cm⁻¹": [250, 410, 620]}, {"axis": "-0.04 -0.01 1.00", "force_constant_eV/Å²": 21.7, "own_wavenumber_cm⁻¹": 437, "quartiles_cm⁻¹": [210, 450, 530]}]}], "own_wavenumber_of_P#1_along_its_stiffest_axis": {"by_method_cm⁻¹": {"r²SCAN": 464, "HSE06": 463, "PBEsol": 444, "RPBE": 452}, "methods'_range_as_%_of_their_mean": 4.4}, "bonds_by_method_Å": {"mean from P#1 to Si#3, Si#2 and Si#4": {"r²SCAN": 2.137, "HSE06": 2.14, "PBEsol": 2.148, "RPBE": 2.144}}, "host_crystal": {"primitive_cell_Å": ["3.0779 0.0000 0.0000", "-1.5390 2.6655 0.0000", "0.0000 0.0000 10.0772"], "supercell_matrices": {"96 sites": [[4, 2, 0], [-2, 2, 0], [1, 2, 1]]}}, "run_times": ["r²SCAN relaxation, force constants and local modes, in VASP, in the small cell (96 atoms): 1,791 s on 16 vCPUs (Intel Xeon).", "HSE06 relaxation and displacements, in VASP, in the small cell (96 atoms): 1,541 s on 32 vCPUs (AMD EPYC).", "PBEsol relaxation and displacements, in VASP, in the small cell (96 atoms): 287 s on 16 vCPUs (AMD EPYC).", "RPBE relaxation and displacements, in VASP, in the small cell (96 atoms): 187 s on 16 vCPUs (Intel Xeon).", "r²SCAN single point at another spin, in VASP, in the small cell (96 atoms): 249 s on 16 vCPUs (AMD EPYC)."]}